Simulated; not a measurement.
{"property": "nucleation of a metal on a surface: a small cluster, flat against heaped", "metal": "Ag", "atoms": 5, "substrate": "α-cristobalite SiO₂(101) with 4.9 single silanols per nm²", "series": ["Ag clusters on α-cristobalite SiO₂(101) with 4.9 single silanols per nm², by the number of atoms", "Clusters of 5 atoms on α-cristobalite SiO₂(101) with 4.9 single silanols per nm², by the metal", "Clusters of 5 Ag atoms, by the substrate"], "slab": "The slab was cut from the bulk crystal, with two sheets of tetrahedra. Its lowest layers are held at the bulk's places, and their cut bonds are capped with H. Its top was annealed with the learned potential PET-MAD-S 1.6, and r²SCAN+rVV10 then chose among several forms. Its cell has 112 atoms.", "method": "Plane-wave PAW DFT, with a dipole correction, a 2×2 k-mesh and 0.03 eV of Gaussian smearing, from which the energies are extrapolated to none. r²SCAN+rVV10 (cutoff 570 eV) chose the structures. PBEsol (510 eV) and rev-vdW-DF2 (510 eV) relaxed those again wherever they give a value, with no wider search. All are on r²SCAN+rVV10's lattice. In the DFT code each final energy had a search for lower electronic states with collinear spins, which doesn't try every magnetic order. There is no spin–orbit, zero-point or thermal term, and no vibrations were calculated. The free atom is in each method's lowest state, which needn't be the real atom's.", "search": "The learned potentials PET-MAD-S v1.6.0 and PET-OMat-S v1.0.0 (with D3) and a third one relaxed 470 random, grown and altered starts, and any that split or came within 4.3 Å of its periodic image was dropped. r²SCAN+rVV10 at 450 eV on a 1×1 k-mesh shifted off Γ began to relax 21 of their low structures, and went on with 8, of which 3 had the full settings. A potential also chose some of the relaxations' steps, but every structure here ends on DFT's own forces (at most 0.06 eV/Å, or 0.08 in the other relaxed methods).", "definitions": "A cluster is heaped if an atom sits on top of others, or stands over 1.2 Å above one and clearly further from the slab, so an upright one counts. Any other is called flat, and can be tilted, puckered or even three-dimensional. Either may be a saddle. One under which a bond of the slab has parted counts apart, as reacted. Reactions, alloying and defects weren't searched for. But for their difference, the energies are of the lower of flat and heaped, and a positive binding is a gain.", "known_errors": "This method missed our own marks against measurements. In r²SCAN+rVV10, dimers' binding on metals had a median error of 47% (0.09 eV; always guessing the measured median gives 34%), too strong in 6 of 14, with the right sign in 10 of 11 changes over 0.1 eV. Lone atoms' binding, nearly all on metals, had a median error of 26% (0.53 eV; always guessing the measured median gives 15%), too strong in 21 of 26, with the right sign in 48 of 62 changes over 0.1 eV. Whether the flat cluster of six is the lower gave the observed wetting in 50 of 59 pairs, and wrongly said 'wets' in 9 and 'does not wet' in 0, while guessing that metals alone are wetted gets 50. No nitride, silica or passivated face was among these. A search of twice the effort from another seed, on 25 random pairs of this sort, ended over 0.1 eV lower for 8 of 129 structures and as much higher for 1 (by at most 1.2 eV, or 11% of that one's binding against free atoms). It found 6 forms that the first hadn't, and missed 3. With a denser mesh (and a metal one layer thicker) or a wider sheet, the binding per atom of 12 clusters of four against free atoms moved by at most 0.09 eV (2%). Heaped less flat moved by at most 0.11 eV (10% of its mean size), but for one case whose new search missed the lowest heap, by 2.0 eV.", "doubts": ["Some of these results are doubtful; see the notes after them."], "note": "Its flat form's atoms differ in height by 0.9 Å, so that form isn't a level layer.", "energies_eV": {"heaped less flat, for the whole cluster (positive if flat is lower)": {"r²SCAN+rVV10": 0.0, "PBEsol": 0.0, "rev-vdW-DF2": -0.02}, "binding per atom, against lone adatoms": {"r²SCAN+rVV10": 1.25, "PBEsol": 1.38, "rev-vdW-DF2": 1.23}, "binding of the last atom, against a lone adatom": {"r²SCAN+rVV10": 1.53, "PBEsol": 1.66, "rev-vdW-DF2": 1.41}, "energy per atom over the bulk metal": {"r²SCAN+rVV10": 1.51, "PBEsol": 1.48, "rev-vdW-DF2": 1.31}, "binding per atom, against free atoms": {"r²SCAN+rVV10": 1.66, "PBEsol": 1.61, "rev-vdW-DF2": 1.46}, "binding against two clusters, of 3 and 2 atoms": {"r²SCAN+rVV10": 1.51, "PBEsol": 1.39, "rev-vdW-DF2": 1.25}}, "agreement_on_the_sign": {"heaped less flat, for the whole cluster (positive if flat is lower)": "too close to tell, as a value is within 0.05 eV of zero", "binding per atom, against lone adatoms": "all 3 methods agree"}, "structures_in_r²SCAN+rVV10": {"surface_cell_ang": [[12.86, 0.0], [-2.05, 12.69]], "flat": {"shape": "planar", "raised_atoms": 0, "distances_between_neighbours_ang": [2.66, 2.67, 2.67, 2.68, 2.69, 2.71, 2.76], "each_atom's_nearest_in_the_slab_ang": ["O 2.55", "H 2.51", "O 2.48", "H 2.33", "H 2.46, O 2.62, H 2.72, H 2.73"], "heights_over_the_clean_slab's_highest_atom_but_H_ang": [1.75, 2.04, 1.18, 1.95, 1.53], "largest_move_of_a_slab_atom_but_H_ang": 0.46, "bader_charge_e": 0.15, "atoms'_Hirshfeld_moments_muB": [0.2, 0.3, 0.0, 0.2, 0.1], "moment_of_the_cell_muB": 1.0, "highest_filled_and_lowest_empty_level_on_the_mesh_from_the_vacuum_eV": [-4.33, -3.64], "binding_within_the_cluster_lifted_off_and_frozen_eV": 6.92, "binding_of_that_frozen_cluster_to_the_slab_eV": 1.41, "distance_to_its_periodic_image_ang": 8.1, "atoms_from_its_middle_ang": ["Ag -0.89 -1.74 0.06", "Ag 1.73 -0.91 0.35", "Ag -2.74 0.12 -0.51", "Ag -0.31 0.86 0.26", "Ag 2.22 1.67 -0.16"], "nearest_slab_atoms_ang": ["H 0.21 2.51 -1.30", "O -4.99 -0.05 -1.55", "H 3.53 -0.42 -1.32", "O -1.57 -3.46 -1.69", "O 3.98 2.94 -1.62", "H 4.50 2.13 -1.56", "O 0.32 3.00 -2.15", "H -5.52 -0.85 -1.38", "O -3.73 1.59 -3.02", "O -0.05 -1.68 -3.03", "H -1.34 -4.41 -1.66", "Si -1.31 -2.69 -3.11", "O 4.19 -0.29 -2.04"]}, "heaped": {"shape": "planar", "raised_atoms": 2, "distances_between_neighbours_ang": [2.65, 2.65, 2.67, 2.67, 2.7, 2.72, 2.73], "each_atom's_nearest_in_the_slab_ang": ["O 2.52", "H 2.88", "H 2.68", "H 2.52", "O 2.39"], "heights_over_the_clean_slab's_highest_atom_but_H_ang": [1.16, 2.58, 1.45, 2.77, 1.18], "largest_move_of_a_slab_atom_but_H_ang": 0.33, "bader_charge_e": 0.1, "atoms'_Hirshfeld_moments_muB": [0.1, 0.3, 0.2, 0.3, 0.1], "moment_of_the_cell_muB": 1.0, "highest_filled_and_lowest_empty_level_on_the_mesh_from_the_vacuum_eV": [-4.22, -3.55], "binding_within_the_cluster_lifted_off_and_frozen_eV": 6.95, "binding_of_that_frozen_cluster_to_the_slab_eV": 1.36, "distance_to_its_periodic_image_ang": 7.6, "atoms_from_its_middle_ang": ["Ag -2.66 -0.61 -0.67", "Ag -1.32 1.21 0.75", "Ag -0.04 -0.89 -0.38", "Ag 1.39 1.01 0.95", "Ag 2.61 -0.72 -0.65"], "nearest_slab_atoms_ang": ["O 4.41 -1.33 -2.10", "H 0.59 1.51 -1.38", "O -4.85 -1.11 -1.79", "H 3.41 1.89 -1.39", "H 5.21 -0.84 -1.90", "H -4.94 -2.08 -1.80", "O -3.55 0.69 -3.18", "O 0.17 -2.50 -3.14", "Si -4.77 -0.37 -3.25", "O 1.35 -0.15 -3.70", "O 0.70 2.01 -2.22"]}}, "lone_adatom": {"binding_against_the_free_atom_eV": {"r²SCAN+rVV10": 0.41, "PBEsol": 0.23, "rev-vdW-DF2": 0.22}, "in_r²SCAN+rVV10": {"each_atom's_nearest_in_the_slab_ang": ["H 2.38, O 2.51, O 2.82"], "heights_over_the_clean_slab's_highest_atom_but_H_ang": [0.95], "largest_move_of_a_slab_atom_but_H_ang": 0.29, "bader_charge_e": 0.07, "atoms'_Hirshfeld_moments_muB": [0.7], "moment_of_the_cell_muB": 1.0, "highest_filled_and_lowest_empty_level_on_the_mesh_from_the_vacuum_eV": [-4.23, -2.97]}}, "free_atom's_unpaired_electrons": {"r²SCAN+rVV10": 1.0, "PBEsol": 1.0, "rev-vdW-DF2": 1.0, "HSE06+D3(BJ)": 1.0}, "bulk_metal_cohesive_energy_eV": {"r²SCAN+rVV10": 3.17, "PBEsol": 3.09, "rev-vdW-DF2": 2.77}, "clean_slab_in_r²SCAN+rVV10": {"band_edges_from_the_vacuum_on_a_2x2_mesh_through_Gamma_eV": [-8.31, -1.59]}, "other_runs": "Those of the lone adatom, the clean slab and the other references are in this pair's record of two atoms, and each smaller cluster's in its own.", "notes_on_the_results": {"doubts": ["Under the flat cluster of 4, a slab atom over 4.5 Å away moved by 1.4 Å, so its energy may include a change of the surface itself."]}, "run_times": ["relaxations with a learned potential, and not DFT, 5 runs (117 atoms): 1 to 29 s each on one shared H100.", "search for a cluster's structures on the learned potential PET-MAD-S v1.6.0 (117 atoms): 819 s on 8 vCPUs (AMD EPYC).", "search for a cluster's structures on the learned potential PET-OMat-S v1.0.0 (117 atoms): 851 s on 8 vCPUs (AMD EPYC).", "r²SCAN+rVV10 points of a first look at a cluster, in the DFT code, 13 runs (117 atoms): 80 to 213 s each on 8 vCPUs (AMD EPYC, AMD EPYC 9755, Intel Xeon).", "r²SCAN+rVV10 points of a first look at a cluster (first steps chosen on PET-OMat-S v1.0.0, corrected to them), in the DFT code, 5 runs (117 atoms): 97 to 295 s each on 8 vCPUs (AMD EPYC, AMD EPYC 9755, Intel Xeon).", "r²SCAN+rVV10 points of a first look at a cluster (first steps chosen on PET-MAD-S v1.6.0, corrected to them), in the DFT code, 3 runs (117 atoms): 144 to 282 s each on 8 vCPUs (AMD EPYC, Intel Xeon).", "r²SCAN+rVV10 points that relax a cluster, in the DFT code, 7 runs (117 atoms): 123 to 424 s each on 8 vCPUs (AMD EPYC, Intel Xeon).", "r²SCAN+rVV10 points that relax a cluster (first steps chosen on PET-MAD-S v1.6.0, corrected to them), in the DFT code (117 atoms): 197 s on 8 vCPUs (AMD EPYC).", "r²SCAN+rVV10 points that relax a cluster, with the search for lower states, in the DFT code, 3 runs (117 atoms): 583 to 981 s each on 16 vCPUs (Intel Xeon).", "PBEsol points that relax a cluster, with the search for lower states, in the DFT code, 2 runs (117 atoms): 280 to 376 s each on 16 vCPUs (Intel Xeon, Intel Xeon 6975P-C).", "rev-vdW-DF2 points that relax a cluster, with the search for lower states, in the DFT code, 2 runs (117 atoms): 331 to 332 s each on 16 vCPUs (AMD EPYC, Intel Xeon).", "r²SCAN+rVV10 single points of a cluster lifted off its slab, with the search for lower states, in the DFT code, 2 runs (5 atoms): 195 to 216 s each on 8 vCPUs (AMD EPYC)."]}